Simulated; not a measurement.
{"formula": "CdAt", "space_group": "P-3m1", "property": "band gap", "method": {"name": "HSE06, without phonons or spin–orbit coupling, but for the values that name the coupling", "program": "dft", "known_error": "We have no test against measurement on compounds of Po or At, and in our tests on 56 of Tl, Pb or Bi, HSE06 without spin–orbit coupling missed the measured gap by 0.5 eV on average, and was usually too wide."}, "notes": ["The change that spin–orbit coupling makes to the gap is from HSE06 made self-consistent with it.", "In our tests on 16 gaps under 4 eV, HSE06 with the coupling was 0.2 eV narrower than measured on average, and it can be 1 eV narrower in an ionic crystal.", "The remaining notes are on the crystal's structure and ground state.", "Nearly all the compounds of At from which the hull is built are copies of like elements' compounds, so a missing competing phase is likelier than usual.", "Spin–orbit coupling, left out unless a result names it, is strong in At. In our r²SCAN tests it raised four astatides' formation energies by 0.2 eV per At atom, lowered KAtF₄'s by as much, and narrowed the astatides' gaps by up to 0.9 eV.", "The ground state's two gaps alone don't show whether spin–orbit coupling has inverted the bands."], "values": {"band_gap_eV": 1.49, "gap_type": "direct", "valence_top_at": "A", "conduction_bottom_at": "A", "least_direct_gap_eV": 1.49, "band_gap_with_spin_orbit_eV": 0.91, "least_direct_gap_with_spin_orbit_eV": 0.91}, "structure": {"cell": {"a": 4.373, "c": 9.568}, "sites": [["Cd", "2c", 0, 0, 0.139], ["At", "2d", "1/3", "2/3", 0.3176]], "relaxed_in": "r²SCAN+rVV10", "starting_structure": "a guess, made by putting other elements into another crystal's structure, with its cell estimated from like compounds, by learned potentials and a fit to DFT's volumes"}, "ground_state": {"method": "r²SCAN+rVV10", "program": "dft", "energy_above_hull_meV_per_atom": 56, "band_gap_eV": 1.22, "band_gap_with_spin_orbit_eV": 0.73, "magnetic_order": "none"}, "notes_on_the_results": {"notes": ["The remaining notes are on the crystal's structure and ground state.", "The crystal's relaxation began in space group C2/m with 4 atoms in the primitive cell, and ended within 0.03 Å of the higher symmetry of space group P-3m1."]}, "run_times": {"this_property": ["HSE06 single point with band energies (4 atoms, 108 k-points, bands at 1 k-point): 35 s on 16 vCPUs (Intel Xeon).", "HSE06 single point (4 atoms, 72 k-points): 30 s on 16 vCPUs (Intel Xeon).", "HSE06+SOC single point (4 atoms, 72 k-points): 3.6 min on 16 vCPUs (Intel Xeon).", "Together these used 75 vCPU-minutes."]}}